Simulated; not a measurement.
{"formula": "Y3NbO7", "space_group": "P-1", "property": "Bader charges", "method": {"name": "r²SCAN, with Bader's analysis of the density", "program": "our DFT code", "known_error": "In our tests on over 100 crystals, our DFT code's and VASP's mean charges of an element differed by 0.01 e in the median, and by about 0.3 e at most, in perchlorates, where our DFT code's match a calculation with all the electrons."}, "notes": ["Sites are numbered by element in the order of the structure's list, and are given only where an element's atoms differ by 0.05 e or more.", "A Bader charge is not an oxidation state: in a salt it's usually smaller, and in an alloy it also counts how the atoms share the space.", "Our own script averages the atoms' charges, and gives any maximum of the density on a bond between two like atoms of a non-metal or metalloid to those atoms.", "The remaining notes are on the crystal's structure and ground state.", "In a wide-gap oxide of Ti, V, Nb, Ta, Mo or W, the gap in r²SCAN is typically 0 to 15% below the measured edge of absorption, by our tests."], "values": {"mean_charges_e": {"Y": 2.25, "Nb": 2.9, "O": -1.38}, "charges_of_unlike_sites_e": {"O1": -1.4, "O2": -1.37, "O3": -1.31, "O4": -1.35, "O5": -1.35, "O6": -1.45, "O7": -1.43}, "mean_basin_volumes_Å3": {"Y": 12.5, "Nb": 8.9, "O": 14.2}}, "structure": {"cell": {"a": 6.329, "b": 6.445, "c": 7.541, "alpha": 73.21, "beta": 89.73, "gamma": 82.4}, "sites": [["Y", "2i", 0.2638, 0.4579, 0.3911], ["Y", "2i", 0.2634, 0.4631, 0.8838], ["Y", "2i", 0.4547, 0.993, 0.25], ["Nb", "1a", 0, 0, 0], ["Nb", "1b", 0, 0, 0.5], ["O", "2i", 0.0746, 0.6672, 0.6054], ["O", "2i", 0.0785, 0.6774, 0.0528], ["O", "2i", 0.0879, 0.9572, 0.2618], ["O", "2i", 0.2904, 0.0684, 0.5175], ["O", "2i", 0.2914, 0.071, 0.9492], ["O", "2i", 0.4426, 0.3476, 0.1649], ["O", "2i", 0.4602, 0.3609, 0.6594]], "relaxed_in": "r²SCAN", "starting_structure": "a guess, made by putting other elements into another crystal's structure, and relaxing or resizing it with learned potentials"}, "ground_state": {"method": "r²SCAN", "program": "our DFT code", "energy_above_hull_meV_per_atom": 7, "magnetic_order": "none"}, "run_times": {"this_property": ["Our DFT code, r²SCAN single point with Bader charges (22 atoms, 144 k-points): 23 s on 16 vCPUs (AMD EPYC)."]}}